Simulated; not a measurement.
{"formula": "LaGd3V4O16", "space_group": "C222", "property": "magnetic ground state among collinear orders", "method": {"name": "r²SCAN", "program": "dft", "known_error": "On compounds whose moments are Gd's in our tests, it told rightly whether a magnet has a net moment or is an antiferromagnet in 74 of 88, and gave a net moment to 14 of the 68 antiferromagnets. Its competing phases and elements may have used any of our builds. Put on one zero, their energies agreed within 0.13 meV per atom in nine of ten, but about one magnetic run in fifty ended in another state."}, "notes": ["The moments are spins alone, and a site's is that within a sphere whose radius is about 0.4 of its atom's shortest bond.", "A label such as Gd1 counts that element's sites, in the structure's order.", "In a wide-gap oxide of Ti, V, Nb, Ta, Mo or W, the gap in r²SCAN is typically 0 to 15% below the measured edge of absorption, by our tests."], "caution": "Some of these results are doubtful; see the notes after them.", "values": {"magnetic_order": "ferrimagnetic", "kind_of_order_is_decided_in_this_method": false, "net_moment_μB_per_formula_unit": 7.0, "magnetisation_T": 0.24, "site_moments_μB": {"Gd1": -6.87, "Gd2": 6.88}, "list_of_orders": [{"order": "the ground state's order (spins opposed in all of the Gd1–Gd2 pairs at 3.95 Å, none of the Gd2–Gd2 pairs at 6.00 Å and none at 6.13 Å)", "energy_meV_per_magnetic_atom": -0.8}, {"order": "spins opposed in all of the Gd1–Gd2 pairs at 3.95 Å, none of the Gd2–Gd2 pairs at 6.00 Å and all at 6.13 Å", "energy_meV_per_magnetic_atom": -0.8}, {"order": "spins opposed in 3/4 of the Gd1–Gd2 pairs at 3.95 Å, half of the Gd2–Gd2 pairs at 6.00 Å and half at 6.13 Å", "energy_meV_per_magnetic_atom": -0.6}, {"order": "parallel spins", "energy_meV_per_magnetic_atom": 0}]}, "structure": {"cell": {"a": 6.395, "b": 10.269, "c": 10.31}, "sites": [["La", "2a", 0, 0, 0], ["Gd", "2c", 0.5, 0, 0.5], ["Gd", "4k", 0.25, 0.25, 0.2538], ["V", "2b", 0, 0.5, 0], ["V", "2d", 0, 0, 0.5], ["V", "4k", 0.25, 0.25, 0.7427], ["O", "8l", 0.0771, 0.1618, 0.8329], ["O", "8l", 0.0783, 0.3416, 0.654], ["O", "8l", 0.1658, 0.4076, 0.0919], ["O", "8l", 0.1705, 0.0907, 0.4095]], "relaxed_in": "r²SCAN", "starting_structure": "a guess, made by putting other elements into another crystal's structure, and relaxing or resizing it with learned potentials"}, "ground_state": {"method": "r²SCAN", "program": "dft", "energy_above_hull_meV_per_atom": 5}, "notes_on_the_results": {"notes": ["By their coarse meshes of k-points, the list's energies can be several meV off.", "The lowest orders that were compared lie within 1 meV per magnetic atom of each other, so in this method the crystal would order only below about 10 K, if at all, unless other pairs of spins couple more strongly.", "The magnetic order is undecided, since the lowest states are too close to rank with confidence. One of them has opposed spins and no net moment, and the values are for another. Spins are opposed in all of the Gd1–Gd2 pairs at 3.95 Å.", "This is the lowest state found from 11 collinear starts. The list's distances and energies, per Gd, are from rougher runs with fewer k-points, on the structure relaxed from parallel spins. With the full k-points, and relaxed only where that promised a gain, this state lies 0.8 meV per Gd below parallel spins. Relaxing this order promised next to no gain, so its structure is the one to which the parallel start relaxed. In the rougher runs, an opposed order at −0.4 meV per Gd has a gap in r²SCAN that is 0.05 eV wider than parallel spins'. The list leaves out further states, from −0.4 up."]}}